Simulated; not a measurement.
{"material": "P-4m2 AlInP₂(100) [zincblende (110)] on I-42d ZnSiAs₂(110)", "family": "junctions of semiconductors and insulators", "design": {"substrate": "ZnSiAs2", "film": "AlInP2", "fit": 1}, "method": "One abrupt interface between two stoichiometric slabs in vacuum, at 0 K, with the film strained to the substrate. Indices are on the axes of each space group's standard setting. Each crystal was relaxed beforehand in r²SCAN+rVV10 in VASP. The learned potential PET-MAD ranked its faces and endings, and with D3 chose the arrangement, and but for magnetic metals and some other magnets set the film's thinning and inner displacements and each slab's far face, which DFT holds as they are. r²SCAN+rVV10 in our DFT code (PAW, 480 eV, dipole correction) relaxed up to 6 Å on each side of the interface, and the same atoms of each slab alone, for up to three pairs of endings. The values are those of the pair with the highest work of separation less the cost of its two cuts, which is the potential's less what the bare slabs gain in DFT. Band edges are those of the unstrained bulk crystals in HSE06, plus any spin–orbit shift from r²SCAN in VASP, lined up by the atoms' potentials in each slab's middle, and followed to the interface along any field there.", "check_against_measurements": {"summary": "The valence offsets were compared with published measurements on 103 pairs, whatever face was measured, and the conduction offsets on 40, many of them derived from measured gaps. They were 0.91 and 0.93 eV off (root mean square). Half of the valence offsets were within 0.38 eV, but 19 missed by over 1 eV, and the worst by 3.9 eV. Sorted afterwards, those with a face that is said to be made neutral by a partly filled plane, or with a warning of a field, did no better than predicting no change, and those with a gap of over 6 eV were about 1.2 eV off. The work and the dipole are unchecked. About a fifth of the library was added after this comparison: most of its magnets, ordered alloys and semimetals, every crystal of over 24 atoms, and those with Pr, Nd or a noble gas.", "properties": {"valence offset": {"bar": "missed, with a mean error in a change of 0.92 eV, against a bar of 0.35 and 1.76 for predicting no change", "least_change_taken_as_resolved": "0.95 eV"}, "conduction offset": {"bar": "missed, with a mean error in a change of 0.70 eV, against a bar of 0.35 and 1.42 for predicting no change", "least_change_taken_as_resolved": "0.95 eV"}}}, "known_limit": "Our DFT code often warns that a k-mesh, which is shifted off Γ, lacks the crystal's symmetry. For 107 bulk crystals with that warning, the HSE06 gaps were within 0.1 eV of VASP's. Its effect on the slabs is untested.", "warnings": ["Under this face, AlInP₂'s ordered cell has planes with unlike shares of In and Al, where a random alloy's are alike. So its bare levels and the values belong to this ordering and ending, and needn't be the alloy's.", "AlInP₂ is a small ordered cell, which stands for a crystal whose mixed atoms are usually disordered. Its gap and band edges may differ from a random one's by a few tenths of an eV.", "Nothing tests how far the two crystals would react in time, or whether this interface could be grown. Other faces, endings or oxygen contents can give very different values."], "substrate": {"formula": "ZnSiAs2", "space_group": "I-42d", "lattice_lengths_A": [5.592, 5.592, 10.902], "face": "(110)", "cells_in_the_ending": 1, "outer_planes_before_relaxing": "ZnSiAs₂, ZnSiAs₂ at 2.0 Å", "on_the_relaxed_bare_face": "each element's outermost atom lies at a depth of 0.0 Å for As, 0.8 Å for Zn and 0.9 Å for Si", "hse06_gap_eV": 1.69, "r2scan_rvv10_gap_without_spin_orbit_coupling_eV": 1.37, "spin_orbit_coupling_included": true, "bare_ionisation_energy_eV": 5.37, "bare_electron_affinity_eV": 3.68}, "film": {"formula": "AlInP2", "space_group": "P-4m2", "lattice_lengths_A": [4.0, 4.0, 5.688], "face": "(100)", "cells_in_the_ending": 1, "outer_planes_before_relaxing": "AlP, InP at 2.0 Å", "on_the_relaxed_bare_face": "each element's outermost atom lies at a depth of 0.0 Å for P, 0.7 Å for Al and 2.2 Å for In", "note": "The lattice lengths are the unstrained crystal's, and the bare levels the strained film's.", "hse06_gap_eV": 2.19, "r2scan_rvv10_gap_without_spin_orbit_coupling_eV": 1.84, "spin_orbit_coupling_included": true, "bare_ionisation_energy_eV": 5.86, "bare_electron_affinity_eV": 3.67}, "fit": "2 cells of AlInP₂(100) on 1 of ZnSiAs₂(110), with [011] along [1-11], in 43.1 Å² and 88 atoms; the film is strained by −1.1% and −4.2% in the plane and +2.4% along its normal", "values": {"valence_offset_eV": -0.54, "conduction_offset_eV": -0.04, "work_of_separation_J_per_m2": 1.99, "shortest_distance_across_A": 2.27, "interface_dipole_eV": -0.05, "alignment": "between types I and II, as the two conduction edges are nearly level"}, "standard_errors": {}, "definitions": {"valence_offset_eV": "The film's valence edge less the substrate's.", "conduction_offset_eV": "The film's conduction edge less the substrate's.", "work_of_separation_J_per_m2": "The energy to part the interface into two relaxed slabs, with the film still strained.", "shortest_distance_across_A": "The shortest distance between an atom of the substrate and one of the film.", "interface_dipole_eV": "How far joining raises the film's levels against the substrate's, from where a common vacuum level puts them."}, "search": ["the learned potential PET-MAD, with D3's dispersion, relaxed 32 placings of 2 pairs of endings, and has a work of separation of 2.02 J/m² for this one", "ZnSiAs₂ ends, before relaxing and in one cell of its face, in ZnSiAs₂, ZnSiAs₂ at 2.0 Å", "AlInP₂ ends, before relaxing and in one cell of its face, in AlP, InP at 2.0 Å", "AlInP₂'s indices are on its ordered cell's axes, and its (100) is the (110) face of its parent zincblende"], "other_endings": ["in the same DFT with AlInP₂ ending in InP, AlP at 2.0 Å, which ranks 0.20 J/m² behind: valence offset −0.51 eV, conduction offset −0.02 eV, dipole −0.22 eV and work of separation 1.79 J/m², with a bare ionisation energy of 5.66 eV for AlInP₂ and P–Si nearest across (its joined cell's furthest atom, of As, moved 0.14 Å)"], "bonding": "shortest distance across 2.27 Å (P–Si, the film's atom first); contacts within 1.17 times their covalent radii and 0.7 Å of both atoms' shortest: P–Si 2.3 per nm² at 2.27 Å, P–Zn 2.3 per nm² at 2.32 Å, Al–As 4.6 per nm² at 2.42–2.50 Å", "structure": {"cell_A": [[6.734, 0.0, 0.0], [-2.091, 6.401, 0.0], [0.0, 0.0, 56.0]], "symbols": "As Zn Si As As Zn Si As As Zn Si As As Zn Si As As Zn Si As As Zn Si As As Zn Si As As Zn Si As As Zn Si As As Zn Si As As Zn Si As As Zn Si As In P Al P In P Al P In P Al P In P Al P In P Al P In P Al P In P Al P In P Al P In P Al P In P Al P", "substrate_atoms": 48, "positions_from_the_learned_potential_A": [[1.37, 3.94, 6.7], [-0.71, 3.01, 7.5], [1.56, 6.02, 7.52], [5.73, 0.6, 7.0], [2.27, 0.79, 8.99], [2.26, 3.27, 8.94], [-2.06, 6.39, 9.03], [4.59, 4.02, 9.13], [5.69, 0.82, 10.99], [3.38, 0.01, 11.05], [5.69, 3.18, 11.05], [1.19, 3.96, 11.06], [4.56, 3.96, 12.96], [6.73, 0.0, 13.01], [2.32, 3.2, 13.01], [2.29, 0.84, 13.06], [1.25, 4.04, 14.94], [5.69, 3.2, 14.99], [3.37, 0.0, 14.99], [5.6, 0.76, 15.04], [2.23, 0.76, 16.91], [2.32, 3.2, 16.96], [6.73, 0.0, 16.96], [4.61, 4.04, 17.01], [5.66, 0.84, 18.89], [3.37, 0.0, 18.94], [5.69, 3.2, 18.94], [1.19, 3.96, 18.99], [4.56, 3.96, 20.87], [6.73, 0.0, 20.92], [2.32, 3.2, 20.92], [2.29, 0.84, 20.97], [1.25, 4.04, 22.84], [5.69, 3.2, 22.89], [3.37, 0.0, 22.89], [5.6, 0.76, 22.94], [2.24, 0.76, 24.81], [2.32, 3.2, 24.87], [0.0, 0.0, 24.86], [4.62, 4.04, 24.92], [5.65, 0.83, 26.77], [3.35, 0.02, 26.84], [-1.02, 3.19, 26.85], [1.2, 3.98, 26.89], [4.56, 3.99, 28.78], [0.02, 0.05, 28.78], [2.31, 3.13, 28.8], [2.3, 0.82, 28.84], [-1.65, 6.08, 48.73], [2.69, 0.49, 49.3], [1.4, 6.31, 47.15], [5.68, 0.77, 47.08], [-1.97, 6.31, 45.01], [2.53, 0.61, 45.06], [1.39, 6.32, 43.0], [5.66, 0.77, 43.0], [-1.98, 6.32, 40.95], [2.51, 0.63, 40.95], [1.39, 6.32, 38.9], [5.66, 0.77, 38.91], [-1.98, 6.32, 36.86], [2.51, 0.63, 36.86], [1.4, 6.31, 34.84], [5.66, 0.78, 34.82], [-2.01, 6.35, 32.75], [2.49, 0.61, 32.83], [1.39, 6.4, 30.79], [5.67, 0.76, 30.69], [2.77, 2.88, 48.73], [5.01, 3.69, 49.3], [-0.92, 3.11, 47.15], [1.27, 3.97, 47.08], [2.45, 3.11, 45.01], [4.85, 3.81, 45.06], [-0.94, 3.12, 43.0], [1.25, 3.98, 43.0], [2.43, 3.12, 40.95], [4.83, 3.83, 40.95], [-0.94, 3.12, 38.9], [1.25, 3.98, 38.91], [2.43, 3.12, 36.86], [4.83, 3.83, 36.86], [-0.92, 3.12, 34.82], [1.26, 3.97, 34.79], [2.44, 3.12, 32.72], [4.84, 3.84, 32.79], [-0.96, 3.08, 30.76], [1.26, 4.0, 30.62]], "relaxed_positions_A": [[1.37, 3.94, 6.7], [-0.71, 3.01, 7.5], [1.56, 6.02, 7.52], [5.73, 0.6, 7.0], [2.27, 0.79, 8.99], [2.26, 3.27, 8.94], [-2.06, 6.39, 9.03], [4.59, 4.02, 9.13], [5.69, 0.82, 10.99], [3.38, 0.01, 11.05], [5.69, 3.18, 11.05], [1.19, 3.96, 11.06], [4.56, 3.96, 12.96], [6.73, 0.0, 13.01], [2.32, 3.2, 13.01], [2.29, 0.84, 13.06], [1.25, 4.04, 14.94], [5.69, 3.2, 14.99], [3.37, 0.0, 14.99], [5.6, 0.76, 15.04], [2.23, 0.76, 16.91], [2.32, 3.2, 16.96], [6.73, 0.0, 16.96], [4.61, 4.04, 17.01], [5.66, 0.84, 18.89], [3.37, 0.0, 18.94], [5.69, 3.2, 18.94], [1.19, 3.96, 18.99], [4.56, 3.96, 20.87], [6.73, 0.0, 20.92], [2.32, 3.2, 20.92], [2.29, 0.84, 20.97], [1.25, 4.04, 22.84], [5.69, 3.2, 22.89], [3.37, 0.0, 22.89], [5.6, 0.76, 22.94], [2.23, 0.76, 24.81], [2.32, 3.2, 24.87], [0.0, 0.0, 24.86], [4.62, 4.04, 24.93], [5.65, 0.83, 26.77], [3.35, 0.02, 26.83], [-1.02, 3.19, 26.85], [1.2, 3.97, 26.9], [4.55, 3.98, 28.79], [0.02, 0.05, 28.78], [2.31, 3.13, 28.81], [2.3, 0.81, 28.85], [-1.64, 6.08, 48.76], [2.7, 0.49, 49.33], [1.4, 6.31, 47.18], [5.68, 0.77, 47.11], [-1.96, 6.31, 45.04], [2.53, 0.61, 45.09], [1.39, 6.32, 43.03], [5.66, 0.77, 43.03], [-1.98, 6.32, 40.98], [2.51, 0.63, 40.98], [1.39, 6.32, 38.93], [5.66, 0.77, 38.94], [-1.98, 6.32, 36.89], [2.51, 0.63, 36.89], [1.4, 6.32, 34.86], [5.67, 0.77, 34.84], [-2.0, 6.35, 32.76], [2.49, 0.61, 32.84], [1.39, 6.39, 30.8], [5.67, 0.75, 30.7], [2.77, 2.88, 48.76], [5.02, 3.69, 49.33], [-0.92, 3.11, 47.18], [1.27, 3.97, 47.11], [2.45, 3.11, 45.04], [4.85, 3.81, 45.09], [-0.93, 3.12, 43.03], [1.25, 3.98, 43.03], [2.43, 3.12, 40.98], [4.84, 3.83, 40.98], [-0.93, 3.12, 38.93], [1.25, 3.98, 38.94], [2.43, 3.12, 36.89], [4.84, 3.83, 36.89], [-0.93, 3.12, 34.84], [1.27, 3.97, 34.81], [2.44, 3.11, 32.74], [4.84, 3.84, 32.8], [-0.96, 3.08, 30.77], [1.26, 3.99, 30.63]], "largest_force_eV_per_A": 0.011}, "run_times": ["structure search with the learned potential PET-MAD and D3 (88 atoms): 241 s on 16 vCPUs (AMD EPYC).", "r²SCAN+rVV10 potentials and edges of a bulk crystal in our DFT code, 2 runs (4 to 8 atoms): 5 to 8 s each on 16 vCPUs (AMD EPYC).", "HSE06 band edges of a bulk crystal in our DFT code, 2 runs (4 to 8 atoms): 7 to 18 s each on 16 vCPUs (AMD EPYC, Intel Xeon).", "r²SCAN+rVV10 relaxation of a slab in our DFT code, 5 runs (40 to 88 atoms): 41 to 358 s each on 16 vCPUs (AMD EPYC, Intel Xeon).", "r²SCAN+rVV10 single point of a slab in our DFT code, 5 runs (40 to 88 atoms): 26 to 191 s each on 16 vCPUs (AMD EPYC, Intel Xeon)."]}